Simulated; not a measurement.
{"material": "P-3m1 CaMg₂Bi₂(0001) on P6₃/mmc MoS₂(0001)", "family": "junctions of semiconductors and insulators", "design": {"substrate": "MoS2", "film": "CaMg2Bi2", "fit": 1}, "method": "One abrupt interface between two stoichiometric slabs in vacuum, at 0 K, with the film strained to the substrate. Indices are on the axes of each space group's standard setting. Each crystal was relaxed beforehand in r²SCAN+rVV10 in VASP. The learned potential PET-MAD ranked its faces and endings, and with D3 chose the arrangement, and but for magnetic metals and some other magnets set the film's thinning and inner displacements and each slab's far face, which DFT holds as they are. r²SCAN+rVV10 in our DFT code (PAW, 480 eV, dipole correction) relaxed up to 6 Å on each side of the interface, and the same atoms of each slab alone, for up to three pairs of endings. The values are those of the pair with the highest work of separation less the cost of its two cuts, which is the potential's less what the bare slabs gain in DFT. Band edges are those of the unstrained bulk crystals in HSE06, plus any spin–orbit shift, lined up by the atoms' potentials in each slab's middle, and followed to the interface along any field there. The spin–orbit shifts of CaMg₂Bi₂ are HSE06's own, on that build. They're how far the whole zone's edges move, against the mean potential, when the coupling is turned on. The spin–orbit shifts of MoS₂ are from r²SCAN in VASP.", "check_against_measurements": {"summary": "The valence offsets were compared with published measurements on 103 pairs, whatever face was measured, and the conduction offsets on 40, many of them derived from measured gaps. They were 0.91 and 0.93 eV off (root mean square). Half of the valence offsets were within 0.38 eV, but 19 missed by over 1 eV, and the worst by 3.9 eV. Sorted afterwards, those with a face that is said to be made neutral by a partly filled plane, or with a warning of a field, did no better than predicting no change, and those with a gap of over 6 eV were about 1.2 eV off. The work and the dipole are unchecked. About a fifth of the library was added after this comparison: most of its magnets, ordered alloys and semimetals, every crystal of over 24 atoms, and those with Pr, Nd or a noble gas.", "properties": {"valence offset": {"bar": "missed, with a mean error in a change of 0.92 eV, against a bar of 0.35 and 1.76 for predicting no change", "least_change_taken_as_resolved": "0.95 eV"}, "conduction offset": {"bar": "missed, with a mean error in a change of 0.70 eV, against a bar of 0.35 and 1.42 for predicting no change", "least_change_taken_as_resolved": "0.95 eV"}}}, "warnings": ["Nothing tests how far the two crystals would react in time, or whether this interface could be grown. Other faces, endings or oxygen contents can give very different values."], "caution": "Some of these results are doubtful; see the notes after them.", "substrate": {"formula": "MoS2", "space_group": "P6_3/mmc", "lattice_lengths_A": [3.175, 3.175, 12.402], "face": "(0001)", "cells_in_the_ending": 1, "outer_planes_before_relaxing": "S, Mo at 1.6 Å", "on_the_relaxed_bare_face": "each element's outermost atom lies at a depth of 0.0 Å for S and 1.6 Å for Mo", "hse06_gap_eV": 1.45, "r2scan_rvv10_gap_without_spin_orbit_coupling_eV": 1.01, "spin_orbit_coupling_included": true, "bare_ionisation_energy_eV": 5.73, "bare_electron_affinity_eV": 4.29}, "film": {"formula": "CaMg2Bi2", "space_group": "P-3m1", "lattice_lengths_A": [4.734, 4.734, 7.651], "face": "(0001)", "cells_in_the_ending": 1, "outer_planes_before_relaxing": "Mg, Bi at 1.0 Å, Ca at 2.8 Å", "on_the_relaxed_bare_face": "each element's outermost atom lies at a depth of 0.0 Å for Mg, 0.6 Å for Bi and 2.6 Å for Ca", "note": "The lattice lengths are the unstrained crystal's, and the bare levels the strained film's.", "hse06_gap_eV": 0.5, "r2scan_rvv10_gap_without_spin_orbit_coupling_eV": 1.05, "spin_orbit_coupling_included": true, "bare_ionisation_energy_eV": 3.27, "bare_electron_affinity_eV": 2.77}, "fit": "4 cells of CaMg₂Bi₂(0001) on 9 of MoS₂(0001), with [1-210] along [11-20], in 78.6 Å² and 168 atoms; the film is strained by +0.6% and +0.6% in the plane and −0.4% along its normal", "values": {"valence_offset_eV": null, "conduction_offset_eV": null, "work_of_separation_J_per_m2": 0.46, "shortest_distance_across_A": 2.71, "interface_dipole_eV": null, "alignment": null}, "standard_errors": {"valence_offset_eV": null, "conduction_offset_eV": null, "interface_dipole_eV": null}, "definitions": {"valence_offset_eV": "The film's valence edge less the substrate's.", "conduction_offset_eV": "The film's conduction edge less the substrate's.", "work_of_separation_J_per_m2": "The energy to part the interface into two relaxed slabs, with the film still strained.", "shortest_distance_across_A": "The shortest distance between an atom of the substrate and one of the film.", "interface_dipole_eV": "How far joining raises the film's levels against the substrate's, from where a common vacuum level puts them.", "standard_errors": "Rough allowances for tied endings, a field in a slab, charge in r²SCAN's bands or a semimetal's gap on the k-mesh. They aren't statistical, and leave out the method's own error."}, "search": ["the learned potential PET-MAD, with D3's dispersion, relaxed 32 placings, and has a work of separation of 0.63 J/m² for this one", "MoS₂ ends, before relaxing and in one cell of its face, in S, Mo at 1.6 Å", "CaMg₂Bi₂ ends, before relaxing and in one cell of its face, in Mg, Bi at 1.0 Å, Ca at 2.8 Å"], "other_endings": [], "bonding": "shortest distance across 2.71 Å (Mg–S, the film's atom first); contacts within 1.17 times their covalent radii and 0.7 Å of both atoms' shortest: Mg–S 3.8 per nm² at 2.71–2.72 Å", "structure": {"cell_A": [[9.524, 0.0, 0.0], [-4.762, 8.248, 0.0], [0.0, 0.0, 60.48]], "symbols": "S Mo S S Mo S S Mo S S Mo S S Mo S S Mo S S Mo S S Mo S S Mo S S Mo S S Mo S S Mo S S Mo S S Mo S S Mo S S Mo S S Mo S S Mo S S Mo S S Mo S S Mo S S Mo S S Mo S S Mo S S Mo S S Mo S S Mo S S Mo S S Mo S S Mo S S Mo S S Mo S S Mo S S Mo S S Mo S S Mo S Mg Bi Ca Bi Mg Mg Bi Ca Bi Mg Mg Bi Ca Bi Mg Mg Bi Ca Bi Mg Mg Bi Ca Bi Mg Mg Bi Ca Bi Mg Mg Bi Ca Bi Mg Mg Bi Ca Bi Mg Mg Bi Ca Bi Mg Mg Bi Ca Bi Mg Mg Bi Ca Bi Mg Mg Bi Ca Bi Mg", "substrate_atoms": 108, "positions_from_the_learned_potential_A": [[1.59, 0.92, 7.9], [-0.0, 1.83, 9.45], [1.59, 0.92, 11.01], [-0.0, 1.83, 14.06], [1.59, 0.92, 15.61], [-0.0, 1.83, 17.17], [1.59, 0.92, 20.26], [-0.0, 1.83, 21.81], [1.59, 0.92, 23.37], [-0.01, 1.82, 26.37], [1.59, 0.91, 27.91], [0.03, 1.85, 29.49], [-0.0, 3.67, 7.9], [-1.59, 4.58, 9.45], [-0.0, 3.67, 11.01], [-1.59, 4.58, 14.06], [-0.0, 3.67, 15.61], [-1.59, 4.58, 17.17], [-0.0, 3.67, 20.26], [-1.59, 4.58, 21.81], [-0.0, 3.67, 23.37], [-1.58, 4.58, 26.32], [0.0, 3.66, 27.91], [-1.6, 4.59, 29.43], [-1.59, 6.42, 7.9], [-3.18, 7.33, 9.45], [-1.59, 6.42, 11.01], [-3.17, 7.33, 14.06], [-1.59, 6.42, 15.61], [-3.17, 7.33, 17.17], [-1.59, 6.42, 20.26], [-3.17, 7.33, 21.81], [-1.59, 6.42, 23.37], [-3.17, 7.34, 26.32], [-1.59, 6.41, 27.88], [-3.17, 7.31, 29.43], [4.76, 0.92, 7.9], [3.17, 1.83, 9.45], [4.76, 0.92, 11.01], [3.17, 1.83, 14.06], [4.76, 0.92, 15.61], [3.17, 1.83, 17.17], [4.76, 0.92, 20.26], [3.17, 1.83, 21.81], [4.76, 0.92, 23.37], [3.19, 1.83, 26.37], [4.76, 0.92, 27.96], [3.15, 1.85, 29.49], [3.17, 3.67, 7.9], [1.59, 4.58, 9.45], [3.17, 3.67, 11.01], [1.59, 4.58, 14.06], [3.17, 3.67, 15.61], [1.59, 4.58, 17.17], [3.17, 3.67, 20.26], [1.59, 4.58, 21.81], [3.17, 3.67, 23.37], [1.59, 4.59, 26.36], [3.18, 3.66, 27.91], [1.59, 4.55, 29.49], [1.59, 6.42, 7.9], [-0.0, 7.33, 9.45], [1.59, 6.42, 11.01], [-0.0, 7.33, 14.06], [1.59, 6.42, 15.61], [-0.0, 7.33, 17.17], [1.59, 6.42, 20.26], [-0.0, 7.33, 21.81], [1.59, 6.42, 23.37], [0.02, 7.34, 26.38], [1.59, 6.4, 27.95], [-0.04, 7.31, 29.48], [7.94, 0.92, 7.9], [6.35, 1.83, 9.45], [7.93, 0.92, 11.01], [6.35, 1.83, 14.06], [7.94, 0.92, 15.61], [6.35, 1.83, 17.17], [7.94, 0.92, 20.26], [6.35, 1.83, 21.81], [7.94, 0.92, 23.37], [6.35, 1.81, 26.38], [7.95, 0.92, 27.96], [6.35, 1.88, 29.48], [6.35, 3.67, 7.9], [4.76, 4.58, 9.45], [6.35, 3.67, 11.01], [4.76, 4.58, 14.06], [6.35, 3.67, 15.61], [4.76, 4.58, 17.17], [6.35, 3.67, 20.26], [4.76, 4.58, 21.81], [6.35, 3.67, 23.37], [4.76, 4.58, 26.32], [6.35, 3.68, 27.88], [4.78, 4.59, 29.43], [4.76, 6.42, 7.9], [3.17, 7.33, 9.45], [4.76, 6.42, 11.01], [3.17, 7.33, 14.06], [4.76, 6.42, 15.61], [3.17, 7.33, 17.17], [4.76, 6.42, 20.26], [3.17, 7.33, 21.81], [4.76, 6.42, 23.37], [3.16, 7.34, 26.38], [4.78, 6.41, 27.88], [3.22, 7.31, 29.48], [-3.17, 8.23, 52.58], [1.6, 2.73, 51.99], [-0.78, 1.36, 50.03], [-3.16, 8.23, 48.17], [1.6, 2.73, 47.19], [-3.16, 8.23, 45.22], [1.6, 2.73, 44.23], [8.74, 1.35, 42.39], [-3.16, 8.23, 40.55], [1.6, 2.73, 39.57], [-3.16, 8.23, 37.59], [1.6, 2.73, 36.64], [-0.75, 1.36, 34.75], [-3.16, 8.25, 32.99], [1.6, 2.73, 31.9], [3.98, 4.1, 52.58], [3.98, 6.85, 51.99], [1.6, 5.48, 50.03], [3.98, 4.1, 48.17], [3.98, 6.85, 47.19], [3.98, 4.1, 45.22], [3.98, 6.85, 44.23], [1.6, 5.48, 42.39], [3.98, 4.1, 40.55], [3.98, 6.85, 39.57], [3.98, 4.1, 37.59], [3.98, 6.85, 36.63], [1.6, 5.45, 34.75], [3.96, 4.1, 32.99], [3.92, 6.89, 32.06], [1.59, 8.23, 52.58], [6.36, 2.73, 51.99], [3.98, 1.36, 50.03], [1.6, 8.23, 48.17], [6.36, 2.73, 47.19], [1.6, 8.23, 45.22], [6.36, 2.73, 44.23], [3.98, 1.35, 42.39], [1.6, 8.23, 40.55], [6.36, 2.73, 39.57], [1.6, 8.23, 37.59], [6.36, 2.73, 36.63], [3.96, 1.37, 34.75], [1.6, 8.23, 33.12], [6.36, 2.67, 32.07], [-0.79, 4.1, 52.58], [-0.78, 6.85, 51.99], [-3.16, 5.48, 50.03], [-0.78, 4.1, 48.17], [-0.78, 6.85, 47.19], [-0.78, 4.1, 45.22], [-0.78, 6.85, 44.23], [6.36, 5.48, 42.39], [-0.78, 4.1, 40.55], [-0.78, 6.85, 39.57], [-0.78, 4.1, 37.59], [-0.79, 6.85, 36.63], [-3.16, 5.48, 34.7], [-0.76, 4.09, 32.99], [-0.72, 6.88, 32.07]], "relaxed_positions_A": [[1.59, 0.92, 7.9], [-0.0, 1.83, 9.45], [1.59, 0.92, 11.01], [0.0, 1.83, 14.06], [1.59, 0.92, 15.61], [0.0, 1.83, 17.17], [1.59, 0.92, 20.26], [0.0, 1.83, 21.81], [1.59, 0.92, 23.37], [-0.01, 1.83, 26.43], [1.59, 0.91, 27.97], [0.03, 1.84, 29.56], [-0.0, 3.67, 7.9], [-1.59, 4.58, 9.45], [-0.0, 3.67, 11.01], [-1.59, 4.58, 14.06], [0.0, 3.67, 15.61], [-1.59, 4.58, 17.17], [0.0, 3.67, 20.26], [-1.59, 4.58, 21.81], [0.0, 3.67, 23.37], [-1.57, 4.58, 26.38], [-0.0, 3.67, 27.97], [-1.6, 4.59, 29.49], [-1.59, 6.42, 7.9], [-3.18, 7.33, 9.45], [-1.59, 6.42, 11.01], [-3.17, 7.33, 14.06], [-1.59, 6.42, 15.61], [-3.17, 7.33, 17.17], [-1.59, 6.42, 20.26], [-3.17, 7.33, 21.81], [-1.59, 6.42, 23.37], [-3.17, 7.34, 26.38], [-1.59, 6.41, 27.93], [-3.17, 7.31, 29.49], [4.76, 0.92, 7.9], [3.17, 1.83, 9.45], [4.76, 0.92, 11.01], [3.17, 1.83, 14.06], [4.76, 0.92, 15.61], [3.17, 1.83, 17.17], [4.76, 0.92, 20.26], [3.17, 1.83, 21.81], [4.76, 0.92, 23.37], [3.19, 1.83, 26.43], [4.76, 0.92, 28.01], [3.15, 1.84, 29.56], [3.17, 3.67, 7.9], [1.59, 4.58, 9.45], [3.17, 3.67, 11.01], [1.59, 4.58, 14.06], [3.17, 3.67, 15.61], [1.59, 4.58, 17.17], [3.17, 3.67, 20.26], [1.59, 4.58, 21.81], [3.17, 3.67, 23.37], [1.59, 4.59, 26.43], [3.18, 3.67, 27.97], [1.59, 4.56, 29.56], [1.59, 6.42, 7.9], [-0.0, 7.33, 9.45], [1.59, 6.42, 11.01], [0.0, 7.33, 14.06], [1.59, 6.42, 15.61], [0.0, 7.33, 17.17], [1.59, 6.42, 20.26], [0.0, 7.33, 21.81], [1.59, 6.42, 23.37], [0.02, 7.34, 26.44], [1.59, 6.41, 28.01], [-0.03, 7.31, 29.55], [7.94, 0.92, 7.9], [6.35, 1.83, 9.45], [7.93, 0.92, 11.01], [6.35, 1.83, 14.06], [7.94, 0.92, 15.61], [6.35, 1.83, 17.17], [7.94, 0.92, 20.26], [6.35, 1.83, 21.81], [7.94, 0.92, 23.37], [6.35, 1.81, 26.44], [7.95, 0.92, 28.01], [6.35, 1.87, 29.55], [6.35, 3.67, 7.9], [4.76, 4.58, 9.45], [6.35, 3.67, 11.01], [4.76, 4.58, 14.06], [6.35, 3.67, 15.61], [4.76, 4.58, 17.17], [6.35, 3.67, 20.26], [4.76, 4.58, 21.81], [6.35, 3.67, 23.37], [4.76, 4.57, 26.38], [6.35, 3.68, 27.93], [4.78, 4.59, 29.49], [4.76, 6.42, 7.9], [3.17, 7.33, 9.45], [4.76, 6.42, 11.01], [3.17, 7.33, 14.06], [4.76, 6.42, 15.61], [3.17, 7.33, 17.17], [4.76, 6.42, 20.26], [3.17, 7.33, 21.81], [4.76, 6.42, 23.37], [3.16, 7.34, 26.43], [4.78, 6.41, 27.93], [3.21, 7.31, 29.55], [-3.17, 8.23, 52.65], [1.6, 2.73, 52.05], [-0.78, 1.36, 50.09], [-3.16, 8.23, 48.24], [1.6, 2.73, 47.25], [-3.16, 8.23, 45.28], [1.6, 2.73, 44.3], [8.74, 1.36, 42.46], [-3.16, 8.23, 40.62], [1.6, 2.73, 39.63], [-3.16, 8.23, 37.66], [1.6, 2.73, 36.68], [-0.76, 1.37, 34.83], [-3.16, 8.24, 32.94], [1.6, 2.73, 31.98], [3.98, 4.11, 52.65], [3.98, 6.86, 52.05], [1.6, 5.48, 50.09], [3.98, 4.1, 48.24], [3.98, 6.85, 47.25], [3.98, 4.11, 45.28], [3.98, 6.85, 44.3], [1.6, 5.48, 42.46], [3.98, 4.1, 40.62], [3.98, 6.85, 39.63], [3.98, 4.11, 37.66], [3.98, 6.85, 36.67], [1.6, 5.46, 34.83], [3.97, 4.1, 32.94], [3.93, 6.88, 32.14], [1.59, 8.23, 52.65], [6.36, 2.73, 52.05], [3.98, 1.36, 50.09], [1.6, 8.23, 48.24], [6.36, 2.73, 47.25], [1.6, 8.23, 45.28], [6.36, 2.73, 44.3], [3.98, 1.36, 42.46], [1.6, 8.23, 40.62], [6.36, 2.73, 39.63], [1.6, 8.23, 37.66], [6.36, 2.73, 36.67], [3.96, 1.37, 34.83], [1.6, 8.23, 33.07], [6.36, 2.68, 32.14], [-0.79, 4.11, 52.65], [-0.78, 6.86, 52.05], [-3.16, 5.48, 50.09], [-0.78, 4.1, 48.24], [-0.78, 6.85, 47.25], [-0.78, 4.11, 45.28], [-0.78, 6.85, 44.3], [6.36, 5.48, 42.46], [-0.78, 4.1, 40.62], [-0.78, 6.85, 39.63], [-0.78, 4.11, 37.66], [-0.79, 6.85, 36.67], [-3.16, 5.48, 34.79], [-0.76, 4.09, 32.93], [-0.74, 6.88, 32.14]], "largest_force_eV_per_A": 0.024}, "notes_on_the_results": {"warnings": ["The comparison with measurements had no search of the whole zone, and took every spin–orbit shift from r²SCAN, so it doesn't test how the edges of CaMg₂Bi₂ are found here."], "why_null": "Values of valence_offset_eV, conduction_offset_eV, interface_dipole_eV and alignment that aren't known to be sound are left out."}, "run_times": ["structure search with the learned potential PET-MAD and D3 (168 atoms): 183 s on 16 vCPUs (AMD EPYC).", "r²SCAN+rVV10 potentials and edges of a bulk crystal in our DFT code, 2 runs (5 to 6 atoms): 5 s each on 16 vCPUs (AMD EPYC, Intel Xeon).", "HSE06 band edges of a bulk crystal in our DFT code, 2 runs (5 to 6 atoms): 6 to 15 s each on 16 vCPUs (AMD EPYC).", "r²SCAN+rVV10 relaxation of a slab in our DFT code, 3 runs (60 to 168 atoms): 42 to 380 s each on 16 vCPUs (AMD EPYC, Intel Xeon).", "r²SCAN+rVV10 single point of a slab in our DFT code (168 atoms): 306 s on 60 vCPUs (Intel Xeon).", "r²SCAN+rVV10 single point of a slab in our DFT code, 2 runs (60 to 108 atoms): 71 to 86 s each on 16 vCPUs (AMD EPYC).", "HSE06 band edges of MoS₂, at listed points and over the zone, in our DFT code (6 atoms): 10 s on 16 vCPUs (AMD EPYC).", "HSE06 band edges of CaMg₂Bi₂, at listed points and over the zone, in our DFT code (5 atoms): 13 s on 16 vCPUs (AMD EPYC).", "HSE06 band edges of CaMg₂Bi₂ over the zone, without and with spin–orbit coupling, each started from r²SCAN, in our DFT code (5 atoms): 109 s on 16 vCPUs (Intel Xeon)."]}